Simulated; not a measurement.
{"series": "Paramagnetic pairs with a vacancy of O in β-Ga₂O₃, at the charge 0", "what_changes": "its partner (a small v is a vacancy)", "about": "These values are gathered from the members' own records, and the series may have further members that aren't given here. A pair of members is compared in the methods that have both. The methods disagree on it if two put it in opposite orders, each by more than any stated margin, and it's otherwise too close to tell if one is within that margin. Signs are counted likewise. A percentage is null where the mean size is within the margin. Agreement between methods doesn't show that they're right.", "quantities": [{"quantity": "the principal hyperfine coupling of ⁶⁹Ga, for the shell and along the axis where it's largest in HSE06, in MHz", "methods_and_checks": ["These are calculated by DFT in VASP, in HSE06, a dielectric-dependent PBE0, r²SCAN and PBEsol, all at HSE06's static structure, with no spin–orbit coupling. Even in the hybrids, a small isotropic part can be off by tens of per cent or more for that reason, as each record's tests on radicals show. Each cell has one k-point. For the same spin density a coupling goes as 1/S. Against measured couplings, HSE06's median error in size was 7% for nuclei other than transition-metal guests' own, which passed our check, and 39% for those, which missed it: d³ and d⁵ ions were too small, and the d⁷ and d⁸ ions of Co, Ni and Cu too large."], "members": [{"member": "Be_Ga, S = 1/2", "note": "on site 1 of Ga's 2 kinds (4 O at a mean 1.84 Å in the crystal) and site 1 of O's 3 kinds (3 Ga at a mean 1.91 Å in the crystal); never the lowest charge", "HSE06": 1270.0, "DD-PBE0": 1273.0, "r²SCAN": 1274.0, "PBEsol": 1104.0}, {"member": "Ca_Ga, S = 1/2", "note": "on site 1 of O's 3 kinds (3 Ga at a mean 1.91 Å in the crystal) and site 2 of Ga's 2 kinds (6 O at a mean 2.00 Å in the crystal); never the lowest charge", "HSE06": 2418.0, "DD-PBE0": 2431.0, "r²SCAN": 2418.0, "PBEsol": 2096.0}, {"member": "Mg_Ga, S = 1/2", "note": "on site 1 of O's 3 kinds (3 Ga at a mean 1.91 Å in the crystal) and site 2 of Ga's 2 kinds (6 O at a mean 2.00 Å in the crystal); never the lowest charge", "HSE06": 2572.0, "DD-PBE0": 2589.0, "r²SCAN": 2556.0, "PBEsol": 2184.0}, {"member": "N_O, S = 1/2", "note": "on site 1 of O's 3 kinds (3 Ga at a mean 1.91 Å in the crystal) and site 2 of O's 3 kinds (4 Ga at a mean 2.01 Å in the crystal); never the lowest charge", "HSE06": 2750.0, "DD-PBE0": 2770.0, "r²SCAN": 2727.0, "PBEsol": 2312.0}, {"member": "Zn_Ga, S = 1/2", "note": "on site 1 of O's 3 kinds (3 Ga at a mean 1.91 Å in the crystal) and site 2 of Ga's 2 kinds (6 O at a mean 2.00 Å in the crystal); never the lowest charge", "HSE06": 2618.0, "DD-PBE0": 2636.0, "r²SCAN": 2597.0, "PBEsol": 2192.0}, {"member": "v_Ga, S = 1/2", "note": "on site 1 of Ga's 2 kinds (4 O at a mean 1.84 Å in the crystal) and site 1 of O's 3 kinds (3 Ga at a mean 1.91 Å in the crystal)", "HSE06": -86.9, "DD-PBE0": -86.3, "r²SCAN": -91.5, "PBEsol": -91.8}], "agreement": {"margin": 1.0, "all methods": {"on_each_member's_sign": {"agree": 6, "disagree": 0}, "on_each_pair's_order": {"agree": 15, "disagree": 0}}, "DD-PBE0 against HSE06": {"on_each_member's_sign": {"agree": 6, "disagree": 0}, "on_each_pair's_order": {"agree": 15, "disagree": 0}, "mean_difference": 11.9, "mean_absolute_difference_as_percent_of_the_mean_size": 0.6, "mean_absolute_difference_in_changes_between_members_as_percent_of_their_mean_size": 0.8}, "r²SCAN against HSE06": {"on_each_member's_sign": {"agree": 6, "disagree": 0}, "on_each_pair's_order": {"agree": 15, "disagree": 0}, "mean_difference": -10.1, "mean_absolute_difference_as_percent_of_the_mean_size": 0.6, "mean_absolute_difference_in_changes_between_members_as_percent_of_their_mean_size": 1.1}, "PBEsol against HSE06": {"on_each_member's_sign": {"agree": 6, "disagree": 0}, "on_each_pair's_order": {"agree": 15, "disagree": 0}, "mean_difference": -291.0, "mean_absolute_difference_as_percent_of_the_mean_size": 14.9, "mean_absolute_difference_in_changes_between_members_as_percent_of_their_mean_size": 16.4}}}, {"quantity": "the principal hyperfine coupling of ¹⁷O, for the shell and along the axis where it's largest in HSE06, in MHz", "methods_and_checks": ["These are calculated by DFT in VASP, in HSE06, a dielectric-dependent PBE0, r²SCAN and PBEsol, all at HSE06's static structure, with no spin–orbit coupling. Even in the hybrids, a small isotropic part can be off by tens of per cent or more for that reason, as each record's tests on radicals show. Each cell has one k-point. For the same spin density a coupling goes as 1/S. Against measured couplings, HSE06's median error in size was 7% for nuclei other than transition-metal guests' own, which passed our check, and 39% for those, which missed it: d³ and d⁵ ions were too small, and the d⁷ and d⁸ ions of Co, Ni and Cu too large."], "members": [{"member": "Be_Ga, S = 1/2", "note": "on site 1 of Ga's 2 kinds (4 O at a mean 1.84 Å in the crystal) and site 1 of O's 3 kinds (3 Ga at a mean 1.91 Å in the crystal); never the lowest charge", "HSE06": -163.0, "DD-PBE0": -164.0, "r²SCAN": -157.0, "PBEsol": -143.0}, {"member": "Ca_Ga, S = 1/2", "note": "on site 1 of O's 3 kinds (3 Ga at a mean 1.91 Å in the crystal) and site 2 of Ga's 2 kinds (6 O at a mean 2.00 Å in the crystal); never the lowest charge", "HSE06": -82.2, "DD-PBE0": -82.6, "r²SCAN": -84.4, "PBEsol": -76.2}, {"member": "Mg_Ga, S = 1/2", "note": "on site 1 of O's 3 kinds (3 Ga at a mean 1.91 Å in the crystal) and site 2 of Ga's 2 kinds (6 O at a mean 2.00 Å in the crystal); never the lowest charge", "HSE06": -71.8, "DD-PBE0": -72.3, "r²SCAN": -72.9, "PBEsol": -65.3}, {"member": "N_O, S = 1/2", "note": "on site 1 of O's 3 kinds (3 Ga at a mean 1.91 Å in the crystal) and site 2 of O's 3 kinds (4 Ga at a mean 2.01 Å in the crystal); never the lowest charge", "HSE06": -72.0, "DD-PBE0": -72.4, "r²SCAN": -72.9, "PBEsol": -65.7}, {"member": "Zn_Ga, S = 1/2", "note": "on site 1 of O's 3 kinds (3 Ga at a mean 1.91 Å in the crystal) and site 2 of Ga's 2 kinds (6 O at a mean 2.00 Å in the crystal); never the lowest charge", "HSE06": -72.3, "DD-PBE0": -72.7, "r²SCAN": -73.4, "PBEsol": -65.4}, {"member": "v_Ga, S = 1/2", "note": "on site 1 of Ga's 2 kinds (4 O at a mean 1.84 Å in the crystal) and site 1 of O's 3 kinds (3 Ga at a mean 1.91 Å in the crystal)", "HSE06": -319.0, "DD-PBE0": -322.0, "r²SCAN": -364.0, "PBEsol": -242.0}], "agreement": {"margin": 1.0, "all methods": {"on_each_member's_sign": {"agree": 6, "disagree": 0}, "on_each_pair's_order": {"agree": 12, "disagree": 0, "too_close_to_tell": 3}}, "DD-PBE0 against HSE06": {"on_each_member's_sign": {"agree": 6, "disagree": 0}, "on_each_pair's_order": {"agree": 12, "disagree": 0, "too_close_to_tell": 3}, "mean_difference": -0.95, "mean_absolute_difference_as_percent_of_the_mean_size": 0.7, "mean_absolute_difference_in_changes_between_members_as_percent_of_their_mean_size": 1.0}, "r²SCAN against HSE06": {"on_each_member's_sign": {"agree": 6, "disagree": 0}, "on_each_pair's_order": {"agree": 12, "disagree": 0, "too_close_to_tell": 3}, "mean_difference": -7.38, "mean_absolute_difference_as_percent_of_the_mean_size": 7.2, "mean_absolute_difference_in_changes_between_members_as_percent_of_their_mean_size": 17.0}, "PBEsol against HSE06": {"on_each_member's_sign": {"agree": 6, "disagree": 0}, "on_each_pair's_order": {"agree": 12, "disagree": 0, "too_close_to_tell": 3}, "mean_difference": 20.4, "mean_absolute_difference_as_percent_of_the_mean_size": 15.7, "mean_absolute_difference_in_changes_between_members_as_percent_of_their_mean_size": 26.1}}}]}